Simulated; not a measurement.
{"formula": "Nb9Te2S3", "space_group": "P2_1/m", "property": "orbital make-up of the electronic states", "method": {"name": "r²SCAN, with Löwdin's projections of the states", "program": "our DFT code", "known_error": "In our tests on 61 crystals, our DFT code and VASP agreed within 0.05 eV on a centre and 1 point on a share nine times in ten, but another choice of orbitals often changes a share by 10 to 60% of itself, and typically moves a centre by 0.1 eV, or by 0.3 for an early metal's d and 0.7 for a metal's p."}, "notes": ["Our DFT code projects the states on free atoms' orbitals, made orthogonal by Löwdin's method, and our own script averages over energy, so counts and shares are approximate.", "A shell's centre is the mean energy of the middle 80% of its filled states, over all its element's atoms, and its marks are the means around their 10% and 90% points. Its count includes its share of the bonds, so a formally empty shell has one too.", "Energies are from the Fermi level, and states are counted down to −17 eV. A shell may have gaps between its marks, so its centre is a mean and needn't be a level. Weight in a distant band can pull a mark far out, and the centre too.", "Densities of states are of both spins, and are converged to about 5%, except beside narrow peaks and in dips. Those at the Fermi level are averaged over about 0.1 eV, so beside a steep edge they take in its tail.", "The rest of the states lies in shells that aren't named, such as most elements' outer s, or in no orbital, as between the atoms. Most metals' empty p shells aren't projected on, so their neighbours' counts and shares take in part of that weight.", "These states are calculated without spin–orbit coupling, which would split Te 5p."], "values": {"filled_shells": {"Nb 4d": {"electrons_per_atom": 4.3, "centre_eV": -2.41, "lower_mark_eV": -6.2, "upper_mark_eV": -0.6}, "Te 5s": {"electrons_per_atom": 1.7, "centre_eV": -12.15, "lower_mark_eV": -13.0, "upper_mark_eV": -7.3}, "Te 5p": {"electrons_per_atom": 4.1, "centre_eV": -3.9, "lower_mark_eV": -5.9, "upper_mark_eV": -1.6}, "S 3p": {"electrons_per_atom": 4.3, "centre_eV": -5.79, "lower_mark_eV": -7.4, "upper_mark_eV": -2.9}}, "states_at_the_fermi_level_per_eV_per_atom": 0.49, "mean_states_per_eV_per_atom_in_ranges_from_the_fermi_level": {"−1.5 to 0 eV": 0.67, "−0.3 to 0 eV": 0.47, "0 to 0.3 eV": 0.54, "0 to 1.5 eV": 0.65}, "shares_at_the_fermi_level_percent": {"Nb 4d": 83, "Te 5p": 5, "S 3p": 4, "the rest": 7}, "states_at_the_fermi_level_per_eV_per_atom_of_its_element": {"Nb 4d": 0.63, "Te 5s": 0.012, "Te 5p": 0.18, "S 3p": 0.085}}, "structure": {"cell": {"a": 12.38, "b": 3.442, "c": 13.651, "beta": 112.28}, "sites": [["Nb", "2e", 0.0197, 0.25, 0.0917], ["Nb", "2e", 0.0531, 0.25, 0.4382], ["Nb", "2e", 0.1764, 0.25, 0.9524], ["Nb", "2e", 0.2503, 0.25, 0.3105], ["Nb", "2e", 0.4077, 0.25, 0.9128], ["Nb", "2e", 0.4199, 0.25, 0.1504], ["Nb", "2e", 0.7833, 0.25, 0.8667], ["Nb", "2e", 0.8321, 0.25, 0.2188], ["Nb", "2e", 0.9548, 0.25, 0.7352], ["Te", "2e", 0.5588, 0.25, 0.6713], ["Te", "2e", 0.7489, 0.25, 0.5216], ["S", "2e", 0.1063, 0.25, 0.6364], ["S", "2e", 0.6358, 0.25, 0.2303], ["S", "2e", 0.6632, 0.25, 0.9903]], "relaxed_in": "r²SCAN", "starting_structure": "a guess, made by putting other elements into another crystal's structure, and relaxing or resizing it with learned potentials"}, "ground_state": {"method": "r²SCAN", "program": "our DFT code", "energy_above_hull_meV_per_atom": 2, "magnetic_order": "none"}, "notes_on_the_results": {"notes": ["Within 1.5 eV of the Fermi level the density of states, per eV and atom and averaged over about 0.1 eV, is highest (0.85) at −1.30 eV. Within 1.5 eV of the Fermi level it is lowest (0.44) at −0.15 eV."]}, "run_times": {"this_property": ["Our DFT code, r²SCAN single point with density of states (28 atoms, 90 k-points, 684-point k-mesh for the density of states): 4.2 min on 16 vCPUs (Intel Xeon)."]}}